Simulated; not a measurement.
{"formula": "Ba2AlAsSe5", "space_group": "Pnma", "property": "Bader charges", "method": {"name": "r²SCAN+rVV10, with Bader's analysis of the density", "program": "our DFT code", "known_error": "In our tests on over 100 crystals, our DFT code's and VASP's mean charges of an element differed by 0.01 e in the median, and by about 0.3 e at most, in perchlorates, where our DFT code's match a calculation with all the electrons."}, "notes": ["Sites are numbered by element in the order of the structure's list, and are given only where an element's atoms differ by 0.05 e or more.", "A Bader charge is not an oxidation state: in a salt it's usually smaller, and in an alloy it also counts how the atoms share the space.", "Our own script averages the atoms' charges, and gives any maximum of the density on a bond between two like atoms of a non-metal or metalloid to those atoms.", "The remaining notes are on the crystal's structure and ground state.", "The gap in r²SCAN+rVV10 is typically 20 to 30% too narrow, by our tests."], "structure": {"cell": {"a": 12.698, "b": 8.993, "c": 9.229}, "sites": [["Ba", "8d", 0.174, 0.0064, 0.1322], ["Al", "4c", 0.4029, 0.25, 0.3334], ["As", "4c", 0.4614, 0.25, -0.0039], ["Se", "4c", 0.0097, 0.25, 0.9606], ["Se", "4c", 0.2237, 0.25, 0.3977], ["Se", "4c", 0.2871, 0.25, 0.8966], ["Se", "8d", 0.0578, 0.5458, 0.6731]], "relaxed_in": "r²SCAN+rVV10", "starting_structure": "a guess, made by putting other elements into another crystal's structure, and relaxing or resizing it with learned potentials"}, "values": {"mean_charges_e": {"Ba": 1.48, "Al": 2.22, "As": 0.6, "Se": -1.15}, "charges_of_unlike_sites_e": {"Se1": -1.43, "Se2": -1.44, "Se3": -0.9, "Se4": -1.0}, "mean_basin_volumes_Å3": {"Ba": 27.5, "Al": 5.8, "As": 21.3, "Se": 36.3}}, "ground_state": {"method": "r²SCAN+rVV10", "program": "our DFT code", "energy_above_hull_meV_per_atom": 0, "magnetic_order": "none"}, "run_times": {"this_property": ["Our DFT code, r²SCAN+rVV10 single point with Bader charges (36 atoms, 36 k-points): 30 s on 16 vCPUs (AMD EPYC)."]}}